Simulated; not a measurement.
{"step": "CH3N* → CH3* + N*", "face": "C49-TiSi₂(021)", "method": "r²SCAN+rVV10 single points in two plane-wave PAW programs, our DFT code and VASP 6.6.1 (at 600 eV, mostly on its GW or hard potentials, with real-space projectors and from a rough start in RPBE), on a saddle and the minima on its two sides, as rev-vdW-DF2 made them from a learned potential's path. They share the slab of 90 atoms, the k-mesh and the smearing. Both values are without spin, so that they can be compared. rev-vdW-DF2 found no moment at the saddle, though r²SCAN may have a lower, magnetic state. The minima needn't be the lowest states of the reactants and products, and a star marks what is adsorbed. This tests the programs, and says nothing of the functional's own error.", "bonded": {"before": "N to 2 Si and 2 Ti", "top": "N to 2 Si and 2 Ti", "after": "C to 1 Si; N to 2 Si and 2 Ti"}, "top_above_the_minimum_before_it_eV": {"our DFT code": 1.425, "VASP": 1.427, "difference": "0.002 eV, 0.1% of their mean size"}, "top_above_the_minimum_after_it_eV": {"our DFT code": 2.338, "VASP": 2.342, "difference": "0.004 eV, 0.2% of their mean size"}, "run_times": ["r²SCAN+rVV10 single point on a slab in our DFT code, with a search for lower electronic states, 3 runs (95 atoms): 139 to 306 s each on 16 vCPUs (AMD EPYC, Intel Xeon)."]}